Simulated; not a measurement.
{"material": "I4/mmm MoSi₂(101) on R-3c Ba₃W₂O₉(11-20)", "family": "metals on semiconductors and insulators", "design": {"substrate": "Ba3W2O9", "film": "MoSi2", "fit": 1}, "method": "One abrupt interface between two stoichiometric slabs in vacuum, at 0 K, with the film strained to the substrate. Indices are on the axes of each space group's standard setting. Each crystal was relaxed beforehand in r²SCAN+rVV10 in VASP. The learned potential PET-MAD ranked its faces and endings, and with D3 chose the arrangement, and but for magnetic metals and some other magnets set the film's thinning and inner displacements and each slab's far face, which DFT holds as they are. r²SCAN+rVV10 in our DFT code (PAW, 480 eV, dipole correction) relaxed up to 6 Å on each side of the interface, and the same atoms of each slab alone, for up to three pairs of endings. The values are those of the pair with the highest work of separation less the cost of its two cuts, which is the potential's less what the bare slabs gain in DFT. Band edges are those of the unstrained bulk crystals in HSE06, plus any spin–orbit shift from r²SCAN in VASP, lined up by the atoms' potentials in each slab's middle, and followed to the interface along any field there.", "check_against_measurements": {"summary": "The barriers were compared with published measurements on 249 pairs, whatever face was measured and with a pair's two barriers related by its measured gap, and were 0.45 eV off for electrons and 0.53 for holes (root mean square), with the largest misses on wide gaps. Their differences between two substrates under one metal beat predicting none, though for electrons only narrowly without the gaps of over 5 eV, but those between two metals on one substrate didn't: they were 0.44 eV off against 0.38, though 70% of those measured at 0.2 eV or more had the right sign. The works were compared with those of 62 pairs, mostly from liquid drops on ceramics or glass and then raised by 28% (the median by which the solid metals' calculated surface energies exceed their liquids' measured surface tensions), and were 0.76 J/m² too high on average, most of all on nitrides, SiC and diamond, and their differences were worse than predicting none (1.04 against 0.54 J/m²). The dipole is unchecked. Where two metals' barriers were calculated to differ by 0.65 eV or more, the measured difference was typically a third of that, so a ranking of metals is the calculation's, and may not hold in real contacts. The 25 electron barriers that were calculated at 0.6 eV or less, with 1.5 eV or more for holes, were 0.5 eV too low on average. About a fifth of the library was added after this comparison: most of its magnets, ordered alloys and semimetals, every crystal of over 24 atoms, and those with Pr, Nd or a noble gas. Eleven electron barriers with those metals, seven of them Cr's, were then 0.77 eV off, or 0.43 without Cr on BN, which was 2.2 eV too low. Three more were stopped unfinished.", "properties": {"electron barrier": {"bar": "missed, with an error in a change of substrate of 0.63 eV, against a bar of 0.40 and 1.31 for predicting no change", "least_change_taken_as_resolved": "0.65 eV"}, "hole barrier": {"bar": "missed, with an error in a change of substrate of 0.80 eV, against a bar of 0.40 and 1.71 for predicting no change", "least_change_taken_as_resolved": "0.8 eV"}}, "failed": {"a barrier's change between two metals on one substrate": "an error of 0.44 eV, against a bar of 0.40 and 0.38 for predicting no change", "work of separation": "an error in a change of 1.04 J/m², against a bar of 0.45 and 0.54 for predicting no change"}}, "known_limit": "Against measurements of liquid metals on crystals with a gap, this method's works of separation did worse than predicting no change. They are those of ideal, clean faces, and can be many times the measured ones, above all on diamond, SiC and nitrides.", "warnings": ["Only those faces of Ba₃W₂O₉ that have small cells were tried, so it may have one of lower energy.", "Nothing tests whether the two crystals would react, or whether this interface could be grown. Other faces, endings or oxygen contents can give very different values."], "caution": "Some of these results are doubtful; see the notes after them.", "substrate": {"formula": "Ba3W2O9", "space_group": "R-3c", "lattice_lengths_A": [10.1, 10.1, 13.839], "face": "(11-20)", "cells_in_the_ending": 1, "outer_planes_before_relaxing": "Ba₃O₃, O₆ at 0.9 Å, W₄ at 1.7 Å, O₆ at 2.5 Å", "hse06_gap_eV": 4.92, "r2scan_rvv10_gap_without_spin_orbit_coupling_eV": 3.89, "spin_orbit_coupling_included": true, "bare_ionisation_energy_eV": 5.4, "bare_electron_affinity_eV": 0.48}, "film": {"formula": "MoSi2", "space_group": "I4/mmm", "lattice_lengths_A": [3.198, 3.198, 7.817], "face": "(101)", "cells_in_the_ending": 1, "outer_planes_before_relaxing": "Si, Mo at 1.0 Å, Si at 2.0 Å, Si at 3.0 Å", "note": "The lattice lengths are the unstrained crystal's, and the bare levels the strained film's.", "bare_work_function_eV": 5.09}, "fit": "12 cells of MoSi₂(101) on 2 of Ba₃W₂O₉(11-20), with [1-3-1] along [2-201], in 161.4 Å² and 368 atoms; the film is strained by +2.2% and −2.5% in the plane and +0.4% along its normal", "values": {"electron_barrier_eV": 1.54, "hole_barrier_eV": 3.38, "work_of_separation_J_per_m2": 0.67, "shortest_distance_across_A": 1.66, "interface_dipole_eV": 3.07}, "standard_errors": {}, "definitions": {"electron_barrier_eV": "The substrate's conduction edge less the Fermi level.", "hole_barrier_eV": "The Fermi level less the substrate's valence edge.", "work_of_separation_J_per_m2": "The energy to part the interface into two relaxed slabs, with the film still strained.", "shortest_distance_across_A": "The shortest distance between an atom of the substrate and one of the film.", "interface_dipole_eV": "How far joining raises the film's levels against the substrate's, from where a common vacuum level puts them."}, "search": ["the learned potential PET-MAD, with D3's dispersion, relaxed 32 placings, and has a work of separation of 0.86 J/m² for this one", "Ba₃W₂O₉ ends, before relaxing and in one cell of its face, in Ba₃O₃, O₆ at 0.9 Å, W₄ at 1.7 Å, O₆ at 2.5 Å", "MoSi₂ ends, before relaxing and in one cell of its face, in Si, Mo at 1.0 Å, Si at 2.0 Å, Si at 3.0 Å"], "other_endings": [], "bonding": "shortest distance across 1.66 Å (Si–O, the film's atom first); contacts within 1.17 times their covalent radii and 0.7 Å of both atoms' shortest: Si–O 2.5 per nm² at 1.66–1.82 Å, Si–Ba 3.7 per nm² at 3.13–3.18 Å, Mo–Ba 1.2 per nm² at 3.81–3.82 Å", "structure": {"cell_A": [[-6.285, 10.854, 0.0], [-8.586, -10.854, 0.0], [0.0, 0.0, 44.8]], "symbols": "Ba Ba Ba O O O O O O O O O W W W W O O O O O O O O O Ba Ba Ba Ba Ba Ba O O O O O O O O O W W W W O O O O O O O O O Ba Ba Ba Ba Ba Ba O O O O O O O O O W W W W O O O O O O O O O Ba Ba Ba Ba Ba Ba O O O O O O O O O W W W W O O O O O O O O O Ba Ba Ba Ba Ba Ba O O O O O O O O O W W W W O O O O O O O O O Ba Ba Ba Ba Ba Ba O O O O O O O O O W W W W O O O O O O O O O Ba Ba Ba Ba Ba Ba O O O O O O O O O W W W W O O O O O O O O O Ba Ba Ba Ba Ba Ba O O O O O O O O O W W W W O O O O O O O O O Ba Ba Ba Si Mo Si Si Mo Si Si Mo Si Si Mo Si Si Mo Si Si Mo Si Si Mo Si Si Mo Si Si Mo Si Si Mo Si Si Mo Si Si Mo Si Si Mo Si Si Mo Si Si Mo Si Si Mo Si Si Mo Si Si Mo Si Si Mo Si Si Mo Si Si Mo Si Si Mo Si Si Mo Si Si Mo Si Si Mo Si Si Mo Si Si Mo Si Si Mo Si Si Mo Si Si Mo Si Si Mo Si Si Mo Si Si Mo Si Si Mo Si Si Mo Si Si Mo Si Si Mo Si Si Mo Si Si Mo Si Si Mo Si Si Mo Si Si Mo Si Si Mo Si Si Mo Si Si Mo Si Si Mo Si Si Mo Si Si Mo Si", "substrate_atoms": 224, "positions_from_the_learned_potential_A": [[-5.29, 2.72, 6.84], [-8.18, -0.95, 6.83], [-10.97, -4.47, 6.83], [-8.77, -6.42, 6.67], [-2.97, 1.0, 6.66], [-13.3, -2.71, 6.77], [-8.39, -3.57, 7.41], [-10.76, -1.85, 7.42], [-4.91, 5.45, 7.42], [-13.09, -0.03, 7.43], [-2.6, 3.54, 7.62], [-9.12, -8.97, 7.61], [-9.26, -7.01, 8.27], [-5.62, 6.96, 8.15], [-2.47, 1.58, 8.27], [-12.4, -1.54, 8.15], [-12.28, -3.51, 8.93], [-5.73, 8.93, 8.93], [-9.86, -5.49, 9.09], [-1.86, 0.06, 9.09], [-6.5, 3.58, 9.1], [-4.08, 1.84, 9.1], [-10.15, -8.14, 9.79], [-6.07, 6.41, 9.82], [-11.94, -0.99, 9.82], [-6.76, 0.91, 9.96], [-3.81, 4.52, 9.96], [-9.58, -2.71, 9.99], [-4.71, 8.14, 11.6], [-8.7, -6.35, 11.65], [-3.02, 0.92, 11.65], [-8.19, -0.96, 11.67], [-10.98, -4.46, 11.67], [-5.29, 2.71, 11.84], [-8.94, -9.02, 12.49], [-2.79, 3.59, 12.49], [-5.56, 0.07, 12.5], [-5.02, 5.35, 12.5], [-10.58, -1.92, 12.58], [-8.58, -3.51, 12.58], [-8.67, -1.56, 13.31], [-6.2, 1.56, 13.31], [-10.49, -3.86, 13.31], [-4.38, 3.86, 13.31], [-4.29, 1.92, 14.05], [-6.29, 3.51, 14.05], [-9.31, -0.07, 14.13], [-9.85, -5.35, 14.13], [-5.93, 9.02, 14.14], [-12.08, -3.59, 14.14], [-9.58, -2.71, 14.79], [-6.68, 0.96, 14.95], [-3.89, 4.46, 14.95], [-6.17, 6.35, 14.98], [-11.85, -0.92, 14.98], [-1.57, 2.71, 15.03], [-5.29, 2.71, 16.65], [-8.13, -0.92, 16.7], [-11.04, -4.5, 16.7], [-8.76, -6.39, 16.72], [-2.97, 0.96, 16.72], [-4.71, 8.14, 16.89], [-8.36, -3.59, 17.54], [-10.8, -1.84, 17.54], [-4.99, 5.5, 17.55], [-13.03, -0.07, 17.55], [-2.57, 3.51, 17.63], [-9.16, -8.93, 17.63], [-9.25, -6.99, 18.36], [-5.62, 6.99, 18.36], [-2.48, 1.56, 18.36], [-12.39, -1.56, 18.36], [-12.3, -3.51, 19.1], [-5.71, 8.93, 19.1], [-9.88, -5.5, 19.18], [-1.84, 0.07, 19.18], [-6.51, 3.59, 19.19], [-4.07, 1.84, 19.19], [-1.57, 2.71, 19.84], [-6.11, 6.39, 20.0], [-11.9, -0.96, 20.0], [-6.74, 0.92, 20.03], [-3.84, 4.5, 20.03], [-9.58, -2.71, 20.08], [-4.8, 8.21, 21.64], [-8.78, -6.39, 21.7], [-3.08, 0.87, 21.7], [-8.2, -0.99, 21.87], [-11.11, -4.47, 21.85], [-5.32, 2.66, 22.13], [-8.96, -9.0, 22.55], [-2.87, 3.54, 22.78], [-5.61, 0.0, 22.74], [-5.03, 5.29, 22.84], [-10.57, -1.95, 22.94], [-8.72, -3.54, 22.86], [-8.65, -1.58, 23.49], [-6.15, 1.48, 23.63], [-10.62, -3.94, 23.49], [-4.46, 3.77, 23.63], [-4.28, 1.81, 24.24], [-6.29, 3.4, 24.32], [-9.28, -0.11, 24.29], [-9.98, -5.44, 24.22], [-5.94, 9.12, 24.12], [-12.17, -3.52, 24.28], [-9.57, -2.86, 25.37], [-6.56, 0.82, 25.38], [-3.9, 4.26, 25.4], [-6.11, 6.66, 24.97], [-11.85, -0.75, 24.91], [-1.72, 2.32, 25.03], [-6.44, -8.14, 6.84], [-7.03, 9.9, 6.83], [-9.82, 6.38, 6.83], [-7.62, 4.43, 6.67], [-10.41, 1.0, 6.66], [-5.86, -2.71, 6.77], [-7.24, 7.28, 7.41], [-3.33, -1.85, 7.42], [-6.06, -5.4, 7.42], [-5.66, -0.03, 7.43], [-10.04, 3.54, 7.62], [-7.97, 1.89, 7.61], [-8.11, 3.84, 8.27], [-6.77, -3.89, 8.15], [-9.9, 1.58, 8.27], [-4.96, -1.54, 8.15], [-4.85, -3.51, 8.93], [-6.88, -1.92, 8.93], [-8.71, 5.36, 9.09], [-9.29, 0.06, 9.09], [-7.65, -7.27, 9.1], [-11.51, 1.84, 9.1], [-9.0, 2.71, 9.79], [-7.22, -4.44, 9.82], [-4.51, -0.99, 9.82], [-7.91, -9.94, 9.96], [-11.25, 4.52, 9.96], [-8.43, 8.14, 9.99], [-5.86, -2.71, 11.6], [-7.55, 4.5, 11.65], [-10.46, 0.92, 11.65], [-7.04, 9.89, 11.67], [-3.54, -4.46, 11.67], [-6.44, -8.14, 11.84], [-7.79, 1.84, 12.49], [-10.22, 3.59, 12.49], [-13.0, 0.07, 12.5], [-6.17, -5.5, 12.5], [-3.15, -1.92, 12.58], [-7.43, 7.35, 12.58], [-1.24, -1.56, 13.31], [-7.35, -9.29, 13.31], [-3.06, -3.86, 13.31], [-5.53, -6.99, 13.31], [-11.72, 1.92, 14.05], [-7.44, -7.35, 14.05], [-1.87, -0.07, 14.13], [-8.7, 5.5, 14.13], [-7.08, -1.84, 14.14], [-4.65, -3.59, 14.14], [-2.15, -2.71, 14.79], [-7.84, -9.89, 14.95], [-11.33, 4.46, 14.95], [-7.32, -4.5, 14.98], [-4.41, -0.92, 14.98], [-9.01, 2.71, 15.03], [-6.44, -8.14, 16.65], [-6.98, 9.93, 16.7], [-3.6, -4.5, 16.7], [-7.61, 4.46, 16.72], [-10.4, 0.96, 16.72], [-5.86, -2.71, 16.89], [-7.21, 7.26, 17.54], [-3.36, -1.84, 17.54], [-6.14, -5.35, 17.55], [-5.59, -0.07, 17.55], [-10.01, 3.51, 17.63], [-8.01, 1.92, 17.63], [-8.1, 3.86, 18.36], [-6.77, -3.86, 18.36], [-9.92, 1.56, 18.36], [-4.96, -1.56, 18.36], [-4.86, -3.51, 19.1], [-6.87, -1.92, 19.1], [-8.73, 5.35, 19.18], [-9.28, 0.07, 19.18], [-7.66, -7.26, 19.19], [-11.51, 1.84, 19.19], [-9.01, 2.71, 19.84], [-7.26, -4.46, 20.0], [-4.47, -0.96, 20.0], [-7.89, -9.93, 20.03], [-11.27, 4.5, 20.03], [-2.15, -2.71, 20.08], [-5.8, -2.75, 21.64], [-7.49, 4.54, 21.69], [-10.45, 0.93, 21.71], [-0.86, -0.93, 21.75], [-9.74, 6.31, 21.74], [-6.38, -8.06, 21.82], [-7.75, 1.76, 22.83], [-10.2, 3.62, 22.61], [-13.01, 0.15, 22.52], [-6.17, -5.5, 22.59], [-3.22, -2.01, 22.62], [-7.38, 7.39, 22.61], [-1.29, -1.55, 23.41], [-7.4, -9.27, 23.44], [-9.31, 6.92, 23.4], [-5.59, -7.07, 23.27], [-11.74, 1.92, 24.04], [-7.49, -7.34, 24.0], [-2.08, -0.08, 24.12], [-8.52, 5.45, 24.12], [-7.07, -2.0, 24.23], [-4.65, -3.76, 24.14], [-8.44, 8.11, 24.78], [-7.89, -9.93, 24.99], [-5.12, -6.42, 25.06], [-7.51, -4.69, 24.9], [-4.53, -1.3, 24.97], [-8.87, 3.03, 24.96], [-6.62, -5.24, 38.14], [-5.83, -2.9, 37.22], [-4.89, -5.06, 36.32], [-4.13, -2.74, 35.34], [-6.2, -4.02, 34.32], [-5.28, -6.21, 33.35], [-4.54, -3.9, 32.37], [-6.61, -5.19, 31.39], [-5.85, -2.82, 30.34], [-4.86, -5.01, 29.52], [-7.12, -1.81, 28.37], [-5.96, -3.92, 27.58], [-3.76, -1.62, 38.14], [-2.97, 0.72, 37.22], [-2.03, -1.44, 36.32], [-1.27, 0.87, 35.34], [-3.34, -0.4, 34.32], [-2.42, -2.59, 33.35], [-1.67, -0.28, 32.37], [-3.75, -1.56, 31.41], [-2.96, 0.8, 30.33], [-1.99, -1.44, 29.47], [-4.27, 1.82, 28.41], [-3.18, -0.32, 27.68], [-9.9, 4.71, 38.14], [-9.11, 7.05, 37.22], [-8.18, 4.89, 36.32], [-7.41, 7.21, 35.34], [-9.49, 5.93, 34.32], [-8.56, 3.74, 33.35], [-7.8, 6.03, 32.38], [-9.88, 4.76, 31.42], [-9.07, 7.11, 30.43], [-8.22, 4.89, 29.43], [-4.05, -2.66, 28.57], [-9.49, 6.04, 27.55], [-9.76, 0.19, 38.14], [-8.97, 2.53, 37.22], [-8.04, 0.37, 36.32], [-7.27, 2.68, 35.34], [-9.35, 1.41, 34.32], [-8.42, -0.78, 33.35], [-7.65, 1.51, 32.37], [-9.75, 0.22, 31.4], [-8.95, 2.54, 30.43], [-8.05, 0.34, 29.38], [-10.22, 3.65, 28.56], [-9.38, 1.41, 27.66], [-9.48, -8.86, 38.14], [-8.69, -6.52, 37.22], [-7.76, -8.68, 36.32], [-6.99, -6.36, 35.34], [-9.07, -7.64, 34.32], [-8.14, -9.83, 33.35], [-7.39, -7.52, 32.35], [-9.46, -8.8, 31.39], [-8.69, -6.45, 30.33], [-7.63, -8.71, 29.38], [-10.01, -5.42, 28.4], [-8.9, -7.55, 27.72], [-7.04, 8.33, 38.14], [-6.25, 10.67, 37.22], [-5.31, 8.51, 36.32], [-13.13, -0.03, 35.34], [-6.62, 9.55, 34.32], [-5.7, 7.36, 33.35], [-13.52, -1.2, 32.38], [-7.02, 8.37, 31.43], [-6.23, 10.73, 30.44], [-5.35, 8.49, 29.45], [-1.18, 0.91, 28.53], [-6.64, 9.52, 27.55], [-6.9, 3.81, 38.14], [-6.11, 6.14, 37.22], [-5.17, 3.98, 36.32], [-4.41, 6.3, 35.34], [-6.48, 5.02, 34.32], [-5.56, 2.84, 33.35], [-4.79, 5.13, 32.36], [-6.88, 3.84, 31.42], [-6.11, 6.18, 30.41], [-5.18, 3.97, 29.43], [-7.42, 7.21, 28.52], [-6.48, 4.97, 27.63], [-6.76, -0.72, 38.14], [-5.97, 1.62, 37.22], [-5.03, -0.54, 36.32], [-4.27, 1.78, 35.34], [-6.34, 0.5, 34.32], [-5.42, -1.69, 33.35], [-4.67, 0.62, 32.35], [-6.75, -0.67, 31.36], [-5.95, 1.66, 30.33], [-5.12, -0.49, 29.27], [-7.3, 2.72, 28.52], [-6.56, 0.67, 27.14], [-12.77, 1.09, 38.14], [-11.97, 3.43, 37.22], [-11.04, 1.27, 36.32], [-10.27, 3.59, 35.34], [-12.35, 2.31, 34.32], [-11.43, 0.12, 33.35], [-10.67, 2.42, 32.37], [-12.74, 1.15, 31.4], [-11.94, 3.49, 30.37], [-11.18, 1.32, 29.33], [-6.89, -6.27, 28.5], [-5.13, -6.15, 26.68], [-12.63, -3.43, 38.14], [-11.83, -1.09, 37.22], [-10.9, -3.25, 36.32], [-10.13, -0.94, 35.34], [-12.21, -2.21, 34.32], [-11.29, -4.4, 33.35], [-10.51, -2.11, 32.35], [-12.61, -3.4, 31.41], [-11.83, -1.05, 30.41], [-10.9, -3.26, 29.41], [-13.19, -0.14, 28.55], [-12.25, -2.3, 27.63], [-3.9, 2.9, 38.14], [-3.11, 5.24, 37.22], [-2.17, 3.08, 36.32], [-9.99, -5.46, 35.34], [-3.48, 4.12, 34.32], [-2.56, 1.93, 33.35], [-10.39, -6.62, 32.34], [-3.88, 2.94, 31.37], [-3.07, 5.28, 30.32], [-2.25, 3.11, 29.26], [-4.45, 6.32, 28.52], [-3.78, 4.24, 27.15], [-9.62, -4.33, 38.14], [-8.83, -2.0, 37.22], [-7.9, -4.16, 36.32], [-7.13, -1.84, 35.34], [-9.21, -3.12, 34.32], [-8.28, -5.3, 33.35], [-7.54, -3.0, 32.34], [-9.61, -4.29, 31.36], [-8.81, -1.96, 30.28], [-7.95, -4.13, 29.18], [-10.21, -0.87, 28.5], [-9.53, -2.9, 27.07]], "relaxed_positions_A": [[-5.29, 2.72, 6.84], [-8.18, -0.95, 6.83], [-10.97, -4.47, 6.83], [-8.77, -6.42, 6.67], [-2.97, 1.0, 6.66], [-13.3, -2.71, 6.77], [-8.39, -3.57, 7.41], [-10.76, -1.85, 7.42], [-4.91, 5.45, 7.42], [-13.09, -0.03, 7.43], [-2.6, 3.54, 7.62], [-9.12, -8.97, 7.61], [-9.26, -7.01, 8.27], [-5.62, 6.96, 8.15], [-2.47, 1.58, 8.27], [-12.4, -1.54, 8.15], [-12.28, -3.51, 8.93], [-5.73, 8.93, 8.93], [-9.86, -5.49, 9.09], [-1.86, 0.06, 9.09], [-6.5, 3.58, 9.1], [-4.08, 1.84, 9.1], [-10.15, -8.14, 9.79], [-6.07, 6.41, 9.82], [-11.94, -0.99, 9.82], [-6.76, 0.91, 9.96], [-3.81, 4.52, 9.96], [-9.58, -2.71, 9.99], [-4.71, 8.14, 11.6], [-8.7, -6.35, 11.65], [-3.02, 0.92, 11.65], [-8.19, -0.96, 11.67], [-10.98, -4.46, 11.67], [-5.29, 2.71, 11.84], [-8.94, -9.02, 12.49], [-2.79, 3.59, 12.49], [-5.56, 0.07, 12.5], [-5.02, 5.35, 12.5], [-10.58, -1.92, 12.58], [-8.58, -3.51, 12.58], [-8.67, -1.56, 13.31], [-6.2, 1.56, 13.31], [-10.49, -3.86, 13.31], [-4.38, 3.86, 13.31], [-4.29, 1.92, 14.05], [-6.29, 3.51, 14.05], [-9.31, -0.07, 14.13], [-9.85, -5.35, 14.13], [-5.93, 9.02, 14.14], [-12.08, -3.59, 14.14], [-9.58, -2.71, 14.79], [-6.68, 0.96, 14.95], [-3.89, 4.46, 14.95], [-6.17, 6.35, 14.98], [-11.85, -0.92, 14.98], [-1.57, 2.71, 15.03], [-5.29, 2.71, 16.65], [-8.13, -0.92, 16.7], [-11.04, -4.5, 16.7], [-8.76, -6.39, 16.72], [-2.97, 0.96, 16.72], [-4.71, 8.14, 16.89], [-8.36, -3.59, 17.54], [-10.8, -1.84, 17.54], [-4.99, 5.5, 17.55], [-13.03, -0.07, 17.55], [-2.57, 3.51, 17.63], [-9.16, -8.93, 17.63], [-9.25, -6.99, 18.36], [-5.62, 6.99, 18.36], [-2.48, 1.56, 18.36], [-12.39, -1.56, 18.36], [-12.3, -3.51, 19.1], [-5.71, 8.93, 19.1], [-9.88, -5.5, 19.18], [-1.84, 0.07, 19.18], [-6.51, 3.59, 19.19], [-4.07, 1.84, 19.19], [-1.57, 2.71, 19.84], [-6.11, 6.39, 20.0], [-11.9, -0.96, 20.0], [-6.74, 0.92, 20.03], [-3.84, 4.5, 20.03], [-9.58, -2.71, 20.08], [-4.79, 8.19, 21.69], [-8.81, -6.4, 21.75], [-3.08, 0.87, 21.72], [-8.2, -0.98, 21.83], [-11.08, -4.44, 21.82], [-5.3, 2.69, 22.07], [-8.95, -9.01, 22.51], [-2.87, 3.56, 22.72], [-5.59, 0.03, 22.67], [-4.99, 5.33, 22.78], [-10.57, -1.92, 22.9], [-8.71, -3.51, 22.82], [-8.65, -1.54, 23.48], [-6.12, 1.51, 23.57], [-10.59, -3.9, 23.47], [-4.43, 3.83, 23.61], [-4.28, 1.85, 24.19], [-6.27, 3.47, 24.24], [-9.27, -0.04, 24.23], [-9.96, -5.41, 24.19], [-5.93, 9.13, 24.1], [-12.16, -3.5, 24.24], [-9.54, -2.78, 25.27], [-6.56, 0.89, 25.31], [-3.87, 4.32, 25.35], [-6.09, 6.66, 24.98], [-11.85, -0.76, 24.94], [-1.77, 2.28, 25.02], [-6.44, -8.14, 6.84], [-7.03, 9.9, 6.83], [-9.82, 6.38, 6.83], [-7.62, 4.43, 6.67], [-10.41, 1.0, 6.66], [-5.86, -2.71, 6.77], [-7.24, 7.28, 7.41], [-3.33, -1.85, 7.42], [-6.06, -5.4, 7.42], [-5.66, -0.03, 7.43], [-10.04, 3.54, 7.62], [-7.97, 1.89, 7.61], [-8.11, 3.84, 8.27], [-6.77, -3.89, 8.15], [-9.9, 1.58, 8.27], [-4.96, -1.54, 8.15], [-4.85, -3.51, 8.93], [-6.88, -1.92, 8.93], [-8.71, 5.36, 9.09], [-9.29, 0.06, 9.09], [-7.65, -7.27, 9.1], [-11.51, 1.84, 9.1], [-9.0, 2.71, 9.79], [-7.22, -4.44, 9.82], [-4.51, -0.99, 9.82], [-7.91, -9.94, 9.96], [-11.25, 4.52, 9.96], [-8.43, 8.14, 9.99], [-5.86, -2.71, 11.6], [-7.55, 4.5, 11.65], [-10.46, 0.92, 11.65], [-7.04, 9.89, 11.67], [-3.54, -4.46, 11.67], [-6.44, -8.14, 11.84], [-7.79, 1.84, 12.49], [-10.22, 3.59, 12.49], [-13.0, 0.07, 12.5], [-6.17, -5.5, 12.5], [-3.15, -1.92, 12.58], [-7.43, 7.35, 12.58], [-1.24, -1.56, 13.31], [-7.35, -9.29, 13.31], [-3.06, -3.86, 13.31], [-5.53, -6.99, 13.31], [-11.72, 1.92, 14.05], [-7.44, -7.35, 14.05], [-1.87, -0.07, 14.13], [-8.7, 5.5, 14.13], [-7.08, -1.84, 14.14], [-4.65, -3.59, 14.14], [-2.15, -2.71, 14.79], [-7.84, -9.89, 14.95], [-11.33, 4.46, 14.95], [-7.32, -4.5, 14.98], [-4.41, -0.92, 14.98], [-9.01, 2.71, 15.03], [-6.44, -8.14, 16.65], [-6.98, 9.93, 16.7], [-3.6, -4.5, 16.7], [-7.61, 4.46, 16.72], [-10.4, 0.96, 16.72], [-5.86, -2.71, 16.89], [-7.21, 7.26, 17.54], [-3.36, -1.84, 17.54], [-6.14, -5.35, 17.55], [-5.59, -0.07, 17.55], [-10.01, 3.51, 17.63], [-8.01, 1.92, 17.63], [-8.1, 3.86, 18.36], [-6.77, -3.86, 18.36], [-9.92, 1.56, 18.36], [-4.96, -1.56, 18.36], [-4.86, -3.51, 19.1], [-6.87, -1.92, 19.1], [-8.73, 5.35, 19.18], [-9.28, 0.07, 19.18], [-7.66, -7.26, 19.19], [-11.51, 1.84, 19.19], [-9.01, 2.71, 19.84], [-7.26, -4.46, 20.0], [-4.47, -0.96, 20.0], [-7.89, -9.93, 20.03], [-11.27, 4.5, 20.03], [-2.15, -2.71, 20.08], [-5.81, -2.74, 21.68], [-7.48, 4.53, 21.74], [-10.43, 0.92, 21.75], [-0.86, -0.94, 21.72], [-9.75, 6.31, 21.72], [-6.37, -8.05, 21.8], [-7.72, 1.81, 22.75], [-10.2, 3.61, 22.59], [-12.99, 0.17, 22.5], [-6.17, -5.5, 22.56], [-3.23, -2.03, 22.57], [-7.38, 7.38, 22.58], [-1.29, -1.56, 23.38], [-7.41, -9.28, 23.44], [-9.33, 6.91, 23.38], [-5.58, -7.07, 23.25], [-11.75, 1.92, 24.03], [-7.49, -7.36, 23.99], [-2.09, -0.1, 24.08], [-8.54, 5.45, 24.11], [-7.05, -1.96, 24.18], [-4.68, -3.77, 24.11], [-8.45, 8.11, 24.73], [-7.92, -9.97, 24.96], [-5.13, -6.41, 25.03], [-7.48, -4.66, 24.88], [-4.57, -1.28, 24.96], [-8.84, 2.99, 24.97], [-6.63, -5.25, 38.17], [-5.83, -2.91, 37.26], [-4.9, -5.07, 36.35], [-4.13, -2.75, 35.37], [-6.21, -4.03, 34.35], [-5.29, -6.21, 33.38], [-4.53, -3.89, 32.39], [-6.61, -5.18, 31.4], [-5.85, -2.82, 30.37], [-4.88, -5.02, 29.51], [-7.13, -1.8, 28.38], [-6.04, -3.91, 27.61], [-3.76, -1.63, 38.17], [-2.97, 0.71, 37.26], [-2.04, -1.45, 36.35], [-1.27, 0.87, 35.37], [-3.35, -0.41, 34.35], [-2.43, -2.6, 33.38], [-1.67, -0.27, 32.39], [-3.75, -1.56, 31.42], [-2.97, 0.78, 30.38], [-2.02, -1.45, 29.45], [-4.25, 1.81, 28.41], [-3.22, -0.31, 27.66], [-9.91, 4.7, 38.17], [-9.12, 7.04, 37.26], [-8.18, 4.88, 36.35], [-7.42, 7.2, 35.37], [-9.49, 5.92, 34.35], [-8.57, 3.73, 33.38], [-7.79, 6.04, 32.4], [-9.88, 4.76, 31.43], [-9.09, 7.1, 30.44], [-8.2, 4.89, 29.43], [-4.07, -2.69, 28.55], [-9.48, 6.03, 27.59], [-9.77, 0.18, 38.17], [-8.98, 2.52, 37.26], [-8.04, 0.36, 36.35], [-7.28, 2.68, 35.37], [-9.35, 1.4, 34.35], [-8.43, -0.79, 33.38], [-7.65, 1.52, 32.39], [-9.75, 0.23, 31.41], [-8.94, 2.54, 30.43], [-8.02, 0.34, 29.36], [-10.24, 3.66, 28.54], [-9.37, 1.44, 27.68], [-9.49, -8.86, 38.17], [-8.7, -6.53, 37.26], [-7.76, -8.69, 36.35], [-7.0, -6.37, 35.37], [-9.07, -7.65, 34.35], [-8.15, -9.83, 33.38], [-7.39, -7.51, 32.38], [-9.46, -8.8, 31.4], [-8.7, -6.46, 30.37], [-7.71, -8.69, 29.43], [-10.0, -5.44, 28.4], [-8.93, -7.56, 27.66], [-7.05, 8.32, 38.17], [-6.25, 10.66, 37.26], [-5.32, 8.5, 36.35], [-13.14, -0.04, 35.37], [-6.63, 9.54, 34.35], [-5.71, 7.35, 33.38], [-13.52, -1.2, 32.4], [-7.02, 8.37, 31.44], [-6.23, 10.71, 30.45], [-5.36, 8.49, 29.43], [-1.2, 0.91, 28.53], [-6.64, 9.57, 27.56], [-6.91, 3.8, 38.17], [-6.11, 6.14, 37.26], [-5.18, 3.98, 36.35], [-4.41, 6.29, 35.37], [-6.49, 5.02, 34.35], [-5.57, 2.83, 33.38], [-4.79, 5.14, 32.38], [-6.88, 3.85, 31.42], [-6.09, 6.17, 30.41], [-5.15, 3.95, 29.39], [-7.42, 7.23, 28.52], [-6.49, 5.01, 27.66], [-6.77, -0.72, 38.17], [-5.97, 1.61, 37.26], [-5.04, -0.55, 36.35], [-4.27, 1.77, 35.37], [-6.35, 0.49, 34.35], [-5.43, -1.69, 33.38], [-4.67, 0.63, 32.37], [-6.74, -0.66, 31.4], [-5.94, 1.65, 30.36], [-5.12, -0.51, 29.27], [-7.26, 2.73, 28.51], [-6.43, 0.71, 27.11], [-12.77, 1.09, 38.17], [-11.98, 3.42, 37.26], [-11.04, 1.26, 36.35], [-10.28, 3.58, 35.37], [-12.35, 2.3, 34.35], [-11.43, 0.12, 33.38], [-10.66, 2.43, 32.39], [-12.74, 1.15, 31.43], [-11.95, 3.48, 30.39], [-11.13, 1.29, 29.4], [-6.9, -6.3, 28.51], [-5.21, -6.31, 26.69], [-12.63, -3.44, 38.17], [-11.84, -1.1, 37.26], [-10.9, -3.26, 36.35], [-10.14, -0.94, 35.37], [-12.21, -2.22, 34.35], [-11.29, -4.41, 33.38], [-10.51, -2.1, 32.37], [-12.6, -3.4, 31.41], [-11.83, -1.06, 30.42], [-10.86, -3.29, 29.37], [-13.19, -0.1, 28.54], [-12.21, -2.25, 27.67], [-3.91, 2.89, 38.17], [-3.11, 5.23, 37.26], [-2.18, 3.07, 36.35], [-10.0, -5.46, 35.37], [-3.49, 4.11, 34.35], [-2.57, 1.93, 33.38], [-10.39, -6.61, 32.37], [-3.88, 2.95, 31.41], [-3.07, 5.27, 30.36], [-2.24, 3.1, 29.26], [-4.4, 6.33, 28.5], [-3.66, 4.27, 27.15], [-9.63, -4.34, 38.17], [-8.84, -2.0, 37.26], [-7.9, -4.16, 36.35], [-7.14, -1.85, 35.37], [-9.21, -3.12, 34.35], [-8.29, -5.31, 33.38], [-7.53, -2.99, 32.36], [-9.6, -4.28, 31.39], [-8.8, -1.95, 30.34], [-7.98, -4.13, 29.21], [-10.16, -0.85, 28.48], [-9.39, -2.79, 27.01]], "largest_force_eV_per_A": 0.089}, "notes_on_the_results": {"warnings": ["The joined cell has rearranged, moving an atom of Si in MoSi₂ by 2.5 Å, and another search could end elsewhere."]}, "run_times": ["structure search with the learned potential PET-MAD and D3 (368 atoms): 1,142 s on 16 vCPUs (AMD EPYC).", "r²SCAN+rVV10 potentials and edges of a bulk crystal in our DFT code (28 atoms): 11 s on 16 vCPUs (Intel Xeon).", "HSE06 band edges of a bulk crystal in our DFT code (28 atoms): 9 s on 60 vCPUs (AMD EPYC).", "r²SCAN+rVV10 relaxation of a slab in our DFT code, 3 runs (144 to 368 atoms): 156 to 2,655 s each on 16 vCPUs (AMD EPYC, Intel Xeon).", "r²SCAN+rVV10 single point of a slab in our DFT code (368 atoms): 759 s on 60 vCPUs (AMD EPYC).", "r²SCAN+rVV10 single point of a slab in our DFT code, 2 runs (144 to 224 atoms): 50 to 430 s each on 16 vCPUs (AMD EPYC, Intel Xeon)."]}